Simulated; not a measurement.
{"formula": "Lu2Ge2O7", "space_group": "Fd-3m", "property": "effective masses", "method": {"name": "r²SCAN without spin–orbit coupling or phonons, as the bare bands' conductivity masses, averaged over each edge's carriers at 300 K", "program": "The DFT code and BoltzTraP2 26.3.1", "known_error": "In our tests against HSE06 with spin–orbit coupling, r²SCAN's mean masses were 8% off for the electrons of 12 semiconductors and 13% off for the holes of nine, which were mostly too light."}, "notes": ["The distance to the next band is the least at one k-point, among the states within 0.1 eV of the edge.", "r²SCAN puts lutetium's filled 4f level too high, so it may form the valence top here or mix into it, where a real crystal's doesn't.", "Coordinates of k are in the reciprocal axes of the conventional cell.", "The remaining notes are on the crystal's structure and ground state.", "The gap in r²SCAN is typically 20 to 30% too narrow, by our tests."], "structure": {"origin_choice": 2, "cell": {"a": 9.815}, "sites": [["Lu", "16c", 0, 0, 0], ["Ge", "16d", 0.5, 0.5, 0.5], ["O", "8a", 0.125, 0.125, 0.125], ["O", "48f", 0.4218, 0.125, 0.125]], "relaxed_in": "r²SCAN", "starting_structure": "a guess, made by putting other elements into another crystal's structure, and relaxing or resizing it with learned potentials"}, "values": {"electron_mass_mₑ": 0.34, "electron_density_of_states_mass_mₑ": 0.33, "effective_density_of_conduction_states_at_300_K_per_cm3": 4.8e+18, "conduction_bottom_at": "Γ", "distance_to_the_next_conduction_band_eV": 1.51, "hole_mass_mₑ": 2.2, "hole_density_of_states_mass_mₑ": 9.3, "effective_density_of_valence_states_at_300_K_per_cm3": 7.1e+20, "valence_top_at": "near k = (0.67, 0.67, 0)", "distance_to_the_next_valence_band_eV": 0.0}, "ground_state": {"method": "r²SCAN", "program": "dft", "energy_above_hull_meV_per_atom": 0, "magnetic_order": "none"}, "run_times": {"this_property": ["r²SCAN single point with band energies, 2 runs (22 atoms, 4×4×4 k-mesh): 8 s (bands at 1 k-point) and 11 s (bands at 16 k-points) on 4 vCPUs.", "r²SCAN single point with band energies, 5 runs (22 atoms, 4×4×4 k-mesh): from 8 s (bands at 96 k-points) to 62 s (bands at 320 k-points) on 16 vCPUs, summing to 2.1 min.", "BoltzTraP2, band interpolation and Boltzmann transport (22 atoms, 7 bands, 347 irreducible k-points): 16 s on 4 vCPUs (AMD EPYC).", "Together these used 35 vCPU-minutes."]}}